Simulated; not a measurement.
{"formula": "FrTcF6", "space_group": "R-3m", "property": "relaxed structure and formation energy", "method": {"name": "r²SCAN", "program": "dft", "known_error": "On oxides and halides in our tests, it missed measured formation enthalpies by 0.07 eV per atom and volumes by 1% on average."}, "notes": ["A learned potential took the relaxation's first steps, and DFT finished it. No distortion of lower symmetry was looked for, except any that an order of spins or orbitals brings, so the crystal may be unstable against one.", "The values with spin–orbit coupling rest on a further run, with no atom moved and the spins started along c. All the others leave it out.", "The hull is built from a list of measured and predicted phases of these elements, in the same method. Most of those were relaxed by a learned potential and then loosely by DFT, which in a few left the potential's cell as it was.", "The density takes Tc's mass number as 98.", "The formation energy is relative to bcc Fr (a calculated form, as the solid has never been made), hcp Tc and F₂ molecules.", "Our list of phases has no other structure of this formula, so none was compared.", "Nearly all the compounds of Fr from which the hull is built are copies of like elements' compounds, so a missing competing phase is likelier than usual.", "r²SCAN can choose the wrong magnetic order, or give one to a crystal that really has none."], "caution": "Some of these results are doubtful; see the notes after them.", "structure": {"cell": {"a": 8.14, "c": 8.17}, "sites": [["Fr", "3a", 0, 0, 0], ["Tc", "3b", 0, 0, 0.5], ["F", "18h", 0.1083, 0.8917, 0.6337]], "relaxed_in": "r²SCAN", "before_relaxation": {"source": "a guess, made by putting other elements into another crystal's structure, with its cell estimated from like compounds, by learned potentials and a fit to DFT's volumes", "space_group": "R-3m", "cell": {"a": 8.05, "c": 7.972}, "sites": [["Fr", "3a", 0, 0, 0], ["Tc", "3b", 0, 0, 0.5], ["F", "18h", 0.1099, 0.8901, 0.6388]]}}, "values": {"formation_energy_eV_per_atom": -2.6, "energy_above_hull_meV_per_atom": 0, "band_gap_eV": 0.33, "gap_is_direct": true, "least_direct_gap_eV": 0.33, "density_g_per_cm3": 4.62, "volume_Å3_per_atom": 19.53, "magnetic_order": "ferromagnetic", "kind_of_order_is_decided_in_this_method": false, "net_moment_μB_per_formula_unit": 2.0, "formation_energy_with_spin_orbit_eV_per_atom": -2.599, "band_gap_with_spin_orbit_eV": 0.33, "dimensions_of_bonding": 3, "is_polar": false, "nearest_neighbours_Å": {"Tc–F": 1.88, "Fr–F": 3.18}, "neighbours": {"Fr": "12 F (6 at 3.18 and 6 at 3.36 Å)", "Tc": "6 F at 1.88 Å [TcF₆ octahedron]", "F": "1 Tc at 1.88 Å and 2 Fr at 3.18 and 3.36 Å"}, "lowest_mixture_of_other_formulas": [{"formula": "FrTc2F11", "space_group": "Ibam", "share_of_atoms": 0.583, "formation_energy_eV_per_atom": -2.462, "structure_is_by_analogy": true}, {"formula": "Fr2TcF7", "space_group": "C2/c", "share_of_atoms": 0.417, "formation_energy_eV_per_atom": -2.686, "structure_is_by_analogy": true}], "energy_above_that_mixture_meV_per_atom": -44}, "notes_on_the_results": {"notes": ["The lowest orders that were compared lie within 1 meV per magnetic atom of each other, so in this method the crystal would order only below about 10 K, if at all, unless other pairs of spins couple more strongly.", "The relaxed crystal is itself among the listed phases, one built by analogy with a form of CsRuF₆.", "Technetium and francium have no stable isotopes, so this crystal is radioactive.", "The magnetic order is undecided, since the lowest states are too close to rank with confidence.", "A distortion to a lower symmetry strains the crystal by up to 0.4% and shifts atoms by up to 0.03 Å, which is averaged out in the structure that is given.", "The band gap is direct, at the zone-boundary point k = (0.5, 0.5, 0). Both edges of the gap belong to the majority spin. Here k is in the reciprocal axes of the conventional cell.", "Spin–orbit coupling changes the gap by at most a third, and on average narrows the direct gaps by under a third of the least one, so the bands are taken not to be inverted by it.", "Without a U, the gap in r²SCAN of a compound with moments on an open d shell can be several times too narrow."]}, "run_times": {"relaxation_and_ground_state": ["The learned potential PET-MAD, first guess at the structure, which DFT may not use (8 atoms): 13 s on 4 vCPUs (AMD EPYC).", "r²SCAN single point, 15 runs: from 8 s (8 atoms, 128 k-points, light settings) to 84 s (16 atoms, 50 k-points, spin-polarised, light settings) on 4 vCPUs, summing to 8.0 min.", "r²SCAN single point, 9 runs (spin-polarised): from 12 s (16 atoms, 64 k-points, light settings) to 5.3 min (32 atoms, 140 k-points) on 16 vCPUs (AMD EPYC), summing to 11 min.", "r²SCAN relaxation, 4 runs (spin-polarised): from 34 s (8 atoms, 7×7×7 k-mesh, 5 steps) to 13 min (32 atoms, 72 k-points, 5 steps) on 16 vCPUs (AMD EPYC), summing to 22 min.", "r²SCAN relaxation (32 atoms, 140 k-points, spin-polarised, 9 steps): 62 min on 32 vCPUs (AMD EPYC).", "r²SCAN relaxation, with its SCF unconverged (32 atoms, 140 k-points, spin-polarised, 4 steps): 35 min on 16 vCPUs (AMD EPYC).", "r²SCAN single point with band energies, 3 runs (8 atoms, 240 k-points, spin-polarised): from 17 s (bands at 15 k-points) to 20 s (bands at 258 k-points) on 16 vCPUs (AMD EPYC), summing to 55 s.", "r²SCAN single point with band energies (8 atoms, 75 k-points, bands at 13 k-points, spin-polarised): 22 s on 4 vCPUs (AMD EPYC).", "r²SCAN+SOC single point with band energies, 2 runs (8 atoms, 75 k-points): 40 s (bands at 13 k-points) and 97 s (with a search for the band edges over many further k-points) on 16 vCPUs.", "Together these used 53 vCPU-hours."]}}